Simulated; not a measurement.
{"material": "Fm-3m CrN(100) on I-42d CuInTe₂(103)", "family": "junctions of semiconductors and insulators", "design": {"substrate": "CuInTe2", "film": "CrN", "fit": 1}, "method": "One abrupt interface between two stoichiometric slabs in vacuum, at 0 K, with the film strained to the substrate. Indices are on the axes of each space group's standard setting. Each crystal was relaxed beforehand in r²SCAN+rVV10 in VASP. The learned potential PET-MAD ranked its faces and endings, and with D3 chose the arrangement, and but for magnetic metals and some other magnets set the film's thinning and inner displacements and each slab's far face, which DFT holds as they are. r²SCAN+rVV10 in our DFT code (PAW, 480 eV, dipole correction) relaxed up to 6 Å on each side of the interface, and the same atoms of each slab alone, for up to three pairs of endings. The values are those of the pair with the highest work of separation less the cost of its two cuts, which is the potential's less what the bare slabs gain in DFT. Band edges are those of the unstrained bulk crystals in HSE06, plus any spin–orbit shift from r²SCAN in VASP, lined up by the atoms' potentials in each slab's middle, and followed to the interface along any field there.", "check_against_measurements": {"summary": "The valence offsets were compared with published measurements on 103 pairs, whatever face was measured, and the conduction offsets on 40, many of them derived from measured gaps. They were 0.91 and 0.93 eV off (root mean square). Half of the valence offsets were within 0.38 eV, but 19 missed by over 1 eV, and the worst by 3.9 eV. Sorted afterwards, those with a face that is said to be made neutral by a partly filled plane, or with a warning of a field, did no better than predicting no change, and those with a gap of over 6 eV were about 1.2 eV off. The work and the dipole are unchecked. About a fifth of the library was added after this comparison: most of its magnets, ordered alloys and semimetals, every crystal of over 24 atoms, and those with Pr, Nd or a noble gas.", "properties": {"valence offset": {"bar": "missed, with a mean error in a change of 0.92 eV, against a bar of 0.35 and 1.76 for predicting no change", "least_change_taken_as_resolved": "0.95 eV"}, "conduction offset": {"bar": "missed, with a mean error in a change of 0.70 eV, against a bar of 0.35 and 1.42 for predicting no change", "least_change_taken_as_resolved": "0.95 eV"}}}, "known_limit": "Our DFT code often warns that a k-mesh, which is shifted off Γ, lacks the crystal's symmetry. For 107 bulk crystals with that warning, the HSE06 gaps were within 0.1 eV of VASP's. Its effect on the slabs is untested.", "warnings": ["Real CrN has another antiferromagnetic order than this one.", "HSE06 can miss a magnet's gap by over 1 eV. It makes those of iron(III)'s and chromium(III)'s oxides too wide, and those of manganese(II)'s compounds too narrow.", "Nothing tests how far the two crystals would react in time, or whether this interface could be grown. Other faces, endings or oxygen contents can give very different values."], "caution": "Some of these results are doubtful; see the notes after them.", "substrate": {"formula": "CuInTe2", "space_group": "I-42d", "lattice_lengths_A": [6.209, 6.209, 12.407], "face": "(103)", "cells_in_the_ending": 1, "outer_planes_before_relaxing": "Cu, Te at 0.4 Å, Cu at 0.9 Å, Te at 1.4 Å", "on_the_relaxed_bare_face": "each element's outermost atom lies at a depth of 0.0 Å for Te, 1.0 Å for Cu and 2.1 Å for In", "hse06_gap_eV": 0.83, "r2scan_rvv10_gap_without_spin_orbit_coupling_eV": 0.46, "spin_orbit_coupling_included": true, "bare_ionisation_energy_eV": 5.09, "bare_electron_affinity_eV": 4.26}, "film": {"formula": "CrN", "space_group": "Fm-3m", "lattice_lengths_A": [4.15, 4.15, 4.15], "face": "(100)", "cells_in_the_ending": 1, "outer_planes_before_relaxing": "Cr₂N₂, Cr₂N₂ at 2.1 Å", "on_the_relaxed_bare_face": "each element's outermost atom lies at a depth of 0.0 Å for N and 0.0 Å for Cr", "space_group_note": "The group is that without the spins. The cell was relaxed in a magnetic order of lower symmetry.", "note": "The lattice lengths are the unstrained crystal's, and the bare levels the strained film's.", "hse06_gap_eV": 1.62, "r2scan_rvv10_gap_without_spin_orbit_coupling_eV": 0.29, "spin_orbit_coupling_included": false, "bare_ionisation_energy_eV": 4.95, "bare_electron_affinity_eV": 3.33}, "fit": "4 cells of CrN(100) on 1 of CuInTe₂(103), with [011] along [010], in 69.5 Å² and 232 atoms; the film is strained by +4.0% and −3.0% in the plane and −0.6% along its normal", "values": {"valence_offset_eV": -0.72, "conduction_offset_eV": 0.07, "work_of_separation_J_per_m2": 0.94, "shortest_distance_across_A": 1.95, "interface_dipole_eV": -0.87, "alignment": "between types I and II, as the two conduction edges are nearly level"}, "standard_errors": {}, "definitions": {"valence_offset_eV": "The film's valence edge less the substrate's.", "conduction_offset_eV": "The film's conduction edge less the substrate's.", "work_of_separation_J_per_m2": "The energy to part the interface into two relaxed slabs, with the film still strained.", "shortest_distance_across_A": "The shortest distance between an atom of the substrate and one of the film.", "interface_dipole_eV": "How far joining raises the film's levels against the substrate's, from where a common vacuum level puts them."}, "search": ["the learned potential PET-MAD, with D3's dispersion, relaxed 32 placings of 2 pairs of endings, and has a work of separation of 0.56 J/m² for this one", "CuInTe₂ ends, before relaxing and in one cell of its face, in Cu, Te at 0.4 Å, Cu at 0.9 Å, Te at 1.4 Å", "CrN ends, before relaxing and in one cell of its face, in Cr₂N₂, Cr₂N₂ at 2.1 Å", "the potential has no spin, and was given Al in place of Cr", "in the search, magnetic CrN kept its bulk's structure throughout"], "other_endings": ["in the same DFT with CuInTe₂ ending in Te, In at 0.3 Å, Te at 0.7 Å, In at 1.2 Å, which ranks 0.17 J/m² behind: valence offset −0.65 eV, conduction offset +0.14 eV, dipole −0.96 eV and work of separation 0.78 J/m², with a bare ionisation energy of 5.26 eV for CuInTe₂ and N–In nearest across (its joined cell's furthest atom, of Te, moved 0.67 Å; less sure, for a field in a slab and next to no gap in the joined cell)"], "bonding": "shortest distance across 1.95 Å (N–Cu, the film's atom first); contacts within 1.17 times their covalent radii and 0.7 Å of both atoms' shortest: N–Cu 2.9 per nm² at 1.95–1.97 Å, Cr–Te 4.3 per nm² at 2.75–2.82 Å, Cr–In 1.4 per nm² at 2.81 Å", "magnetism": ["bulk CrN is antiferromagnetic, with 2.8 µB on Cr, which came lowest from 3 collinear starts in VASP's r²SCAN before it was relaxed, by 23 meV for each magnetic atom; longer and non-collinear orders weren't tried, and the real crystal's may differ", "in our DFT code's spheres, which differ from VASP's, its magnetic atoms nearest the interface have 2.2 to 2.4 µB on Cr, against 2.3 µB on Cr at the bare face; inside the slab they have 2.3 to 2.4 µB on Cr", "CrN's cells are counted as magnetic ones, and its slab's moments needn't cancel", "with spins started as in the bulk, the joined cell has −0.3 µB, and its parts 0.0"], "moments_of_the_structures_atoms_bohr_magnetons": [-0.0, 0.0, -0.0, -0.0, -0.0, -0.0, -0.0, -0.0, -0.0, 0.0, -0.0, 0.0, -0.0, -0.0, -0.0, -0.0, -0.0, 0.0, -0.0, 0.0, -0.0, -0.0, -0.0, -0.0, -0.0, 0.0, -0.0, -0.0, -0.0, -0.0, -0.0, -0.0, -0.0, 0.0, -0.0, 0.0, 0.0, -0.0, 0.0, -0.0, -0.0, 0.0, -0.0, 0.0, 0.0, -0.0, 0.0, 0.0, 0.01, 0.0, 0.0, 0.02, -0.01, 0.03, 0.0, -0.02, 2.41, -0.0, -2.41, 0.0, 2.34, 0.04, -2.34, -0.04, 2.35, -0.0, -2.35, 0.0, 2.35, -0.0, -2.35, 0.0, 2.35, 0.0, -2.35, -0.0, 2.35, 0.0, -2.35, -0.0, 2.35, 0.0, -2.35, -0.0, 2.33, -0.0, -2.33, -0.0, 2.34, 0.0, -2.34, -0.01, 2.22, -0.01, -2.28, 0.02, 2.33, -0.0, -2.38, -0.05, 2.41, -0.0, -2.41, 0.0, 2.34, 0.04, -2.34, -0.04, 2.35, -0.0, -2.35, 0.0, 2.35, -0.0, -2.35, 0.0, 2.35, 0.0, -2.35, -0.0, 2.35, 0.0, -2.35, -0.0, 2.35, -0.0, -2.35, -0.0, 2.35, 0.0, -2.31, -0.0, 2.34, 0.01, -2.33, 0.01, 2.18, -0.01, -2.35, 0.01, 2.29, -0.02, -2.24, -0.03, 2.41, -0.0, -2.41, 0.0, 2.34, 0.04, -2.34, -0.04, 2.35, -0.0, -2.35, 0.0, 2.35, -0.0, -2.35, 0.0, 2.35, 0.0, -2.35, -0.0, 2.35, 0.0, -2.35, -0.0, 2.35, -0.0, -2.35, -0.0, 2.35, -0.0, -2.33, 0.0, 2.34, 0.0, -2.35, -0.0, 2.24, -0.02, -2.33, -0.01, 2.26, -0.02, -2.32, -0.04, 2.41, -0.0, -2.41, 0.0, 2.34, 0.04, -2.34, -0.04, 2.35, -0.0, -2.35, 0.0, 2.35, -0.0, -2.35, 0.0, 2.35, 0.0, -2.35, -0.0, 2.35, 0.0, -2.35, -0.0, 2.35, 0.0, -2.35, -0.0, 2.34, 0.0, -2.32, -0.0, 2.34, 0.01, -2.33, -0.0, 2.25, -0.02, -2.29, 0.03, 2.38, -0.0, -2.37, -0.01], "structure": {"cell_A": [[6.209, 0.0, 0.0], [-3.104, 11.19, 0.0], [0.0, 0.0, 60.48]], "symbols": "Te In Te In Te Cu Te Cu Te In Te In Te Cu Te Cu Te In Te In Te Cu Te Cu Te In Te In Te Cu Te Cu Te In Te In Te Cu Te Cu Te In Te In Te Cu Te Cu Te In Te In Te Cu Te Cu Cr N Cr N Cr N Cr N Cr N Cr N Cr N Cr N Cr N Cr N Cr N Cr N Cr N Cr N Cr N Cr N Cr N Cr N Cr N Cr N Cr N Cr N Cr N Cr N Cr N Cr N Cr N Cr N Cr N Cr N Cr N Cr N Cr N Cr N Cr N Cr N Cr N Cr N Cr N Cr N Cr N Cr N Cr N Cr N Cr N Cr N Cr N Cr N Cr N Cr N Cr N Cr N Cr N Cr N Cr N Cr N Cr N Cr N Cr N Cr N Cr N Cr N Cr N Cr N Cr N Cr N Cr N Cr N Cr N Cr N Cr N Cr N Cr N Cr N Cr N Cr N Cr N Cr N Cr N Cr N Cr N Cr N Cr N Cr N Cr N Cr N Cr N Cr N", "substrate_atoms": 56, "positions_from_the_learned_potential_A": [[-1.68, 6.76, 7.19], [-0.53, 4.66, 8.29], [4.44, 2.16, 7.99], [5.79, 0.13, 9.28], [1.5, 8.89, 8.84], [3.19, 6.91, 9.35], [1.76, 4.77, 9.9], [3.21, 2.63, 10.22], [1.69, 0.63, 10.97], [0.01, 9.36, 11.18], [-1.79, 7.27, 11.63], [0.02, 5.16, 12.08], [4.66, 2.84, 12.36], [-0.0, 0.85, 12.92], [1.76, 9.88, 13.35], [3.1, 7.73, 13.78], [1.55, 5.76, 14.33], [3.1, 3.43, 14.64], [1.34, 1.28, 15.07], [-0.0, 10.32, 15.5], [-1.55, 7.99, 15.81], [-0.0, 6.01, 16.36], [4.87, 3.86, 16.79], [-0.0, 1.71, 17.22], [1.55, 10.93, 17.77], [3.1, 8.6, 18.08], [1.34, 6.45, 18.51], [3.1, 4.29, 18.94], [1.55, 1.97, 19.26], [-0.0, 11.18, 19.8], [-1.34, 9.03, 20.23], [-0.0, 6.88, 20.66], [4.66, 4.9, 21.21], [-0.0, 2.57, 21.53], [4.44, 0.42, 21.96], [3.1, 9.46, 22.39], [1.55, 7.13, 22.7], [3.1, 5.16, 23.25], [1.76, 3.01, 23.68], [3.1, 0.86, 24.11], [-1.55, 10.07, 24.66], [-0.0, 7.74, 24.97], [4.44, 5.59, 25.4], [-0.0, 3.45, 25.87], [4.67, 1.08, 26.07], [3.04, 10.25, 26.65], [1.77, 8.1, 27.08], [3.28, 6.09, 27.68], [1.59, 4.12, 28.1], [2.85, 1.62, 28.22], [-1.64, 10.44, 28.73], [0.65, 8.76, 29.76], [-1.45, 6.57, 29.72], [-0.52, 4.27, 29.67], [4.92, 1.9, 29.99], [-2.96, 10.97, 30.74], [-1.66, 10.62, 53.29], [-0.11, 9.22, 53.29], [-1.66, 7.82, 53.29], [3.0, 0.83, 53.29], [-0.11, 9.12, 51.23], [-1.66, 7.72, 51.23], [3.0, 0.72, 51.23], [-1.66, 10.52, 51.23], [-1.66, 7.62, 49.17], [3.0, 0.62, 49.17], [-1.66, 10.41, 49.17], [-0.11, 9.02, 49.17], [3.0, 0.52, 47.11], [-1.66, 10.31, 47.11], [-0.11, 8.91, 47.11], [-1.66, 7.52, 47.11], [-1.66, 10.21, 45.05], [-0.11, 8.81, 45.05], [-1.66, 7.41, 45.05], [3.0, 0.42, 45.05], [-0.11, 8.71, 42.99], [-1.66, 7.31, 42.99], [3.0, 0.32, 42.99], [-1.66, 10.11, 42.99], [-1.66, 7.21, 40.93], [3.0, 0.22, 40.93], [-1.66, 10.01, 40.93], [-0.11, 8.61, 40.93], [3.0, 0.12, 38.87], [-1.66, 9.91, 38.87], [-0.11, 8.51, 38.87], [-1.66, 7.11, 38.87], [-1.66, 9.81, 36.81], [-0.11, 8.41, 36.81], [-1.66, 7.01, 36.81], [3.0, 0.02, 36.81], [-0.11, 8.31, 34.75], [-1.66, 6.91, 34.75], [-0.11, 11.1, 34.75], [-1.66, 9.71, 34.75], [4.55, 1.21, 32.69], [-0.11, 11.0, 32.69], [1.45, 9.6, 32.69], [-0.11, 8.21, 32.69], [4.55, 5.02, 53.29], [-0.11, 3.62, 53.29], [4.55, 2.22, 53.29], [-0.11, 6.42, 53.29], [-0.11, 3.52, 51.23], [4.55, 2.12, 51.23], [-0.11, 6.32, 51.23], [4.55, 4.92, 51.23], [4.55, 2.02, 49.17], [-0.11, 6.22, 49.17], [4.55, 4.82, 49.17], [-0.11, 3.42, 49.17], [-0.11, 6.12, 47.11], [4.55, 4.72, 47.11], [-0.11, 3.32, 47.11], [4.55, 1.92, 47.11], [4.55, 4.62, 45.05], [-0.11, 3.22, 45.05], [4.55, 1.82, 45.05], [-0.11, 6.02, 45.05], [-0.11, 3.12, 42.99], [4.55, 1.72, 42.99], [-0.11, 5.91, 42.99], [4.55, 4.52, 42.99], [4.55, 1.62, 40.93], [-0.11, 5.81, 40.93], [4.55, 4.41, 40.93], [-0.11, 3.02, 40.93], [-0.11, 5.71, 38.87], [4.55, 4.31, 38.87], [-0.11, 2.91, 38.87], [4.55, 1.52, 38.87], [4.55, 4.21, 36.81], [-0.11, 2.81, 36.81], [4.55, 1.41, 36.81], [-0.11, 5.61, 36.81], [-0.11, 2.71, 34.75], [4.55, 1.31, 34.75], [-0.11, 5.51, 34.75], [4.55, 4.11, 34.75], [1.45, 6.81, 32.69], [-0.11, 5.41, 32.69], [1.45, 4.01, 32.69], [-0.11, 2.61, 32.69], [1.45, 10.62, 53.29], [3.0, 9.22, 53.29], [1.45, 7.82, 53.29], [-0.11, 0.83, 53.29], [3.0, 9.12, 51.23], [1.45, 7.72, 51.23], [-0.11, 0.72, 51.23], [1.45, 10.52, 51.23], [1.45, 7.62, 49.17], [-0.11, 0.62, 49.17], [1.45, 10.41, 49.17], [3.0, 9.02, 49.17], [-0.11, 0.52, 47.11], [1.45, 10.31, 47.11], [3.0, 8.91, 47.11], [1.45, 7.52, 47.11], [1.45, 10.21, 45.05], [3.0, 8.81, 45.05], [1.45, 7.41, 45.05], [-0.11, 0.42, 45.05], [3.0, 8.71, 42.99], [1.45, 7.31, 42.99], [6.1, 0.32, 42.99], [1.45, 10.11, 42.99], [1.45, 7.21, 40.93], [6.1, 0.22, 40.93], [1.45, 10.01, 40.93], [3.0, 8.61, 40.93], [6.1, 0.12, 38.87], [1.45, 9.91, 38.87], [3.0, 8.51, 38.87], [1.45, 7.11, 38.87], [1.45, 9.81, 36.81], [3.0, 8.41, 36.81], [1.45, 7.01, 36.81], [6.1, 0.02, 36.81], [3.0, 8.31, 34.75], [1.45, 6.91, 34.75], [3.0, 11.1, 34.75], [1.45, 9.71, 34.75], [1.45, 1.21, 32.69], [3.0, 11.0, 32.69], [-1.66, 9.6, 32.69], [3.0, 8.21, 32.69], [1.45, 5.02, 53.29], [3.0, 3.62, 53.29], [1.45, 2.22, 53.29], [3.0, 6.42, 53.29], [3.0, 3.52, 51.23], [1.45, 2.12, 51.23], [3.0, 6.32, 51.23], [1.45, 4.92, 51.23], [1.45, 2.02, 49.17], [3.0, 6.22, 49.17], [1.45, 4.82, 49.17], [3.0, 3.42, 49.17], [3.0, 6.12, 47.11], [1.45, 4.72, 47.11], [3.0, 3.32, 47.11], [1.45, 1.92, 47.11], [1.45, 4.62, 45.05], [3.0, 3.22, 45.05], [1.45, 1.82, 45.05], [3.0, 6.02, 45.05], [3.0, 3.12, 42.99], [1.45, 1.72, 42.99], [3.0, 5.91, 42.99], [1.45, 4.52, 42.99], [1.45, 1.62, 40.93], [3.0, 5.81, 40.93], [1.45, 4.41, 40.93], [3.0, 3.02, 40.93], [3.0, 5.71, 38.87], [1.45, 4.31, 38.87], [3.0, 2.91, 38.87], [1.45, 1.52, 38.87], [1.45, 4.21, 36.81], [3.0, 2.81, 36.81], [1.45, 1.41, 36.81], [3.0, 5.61, 36.81], [3.0, 2.71, 34.75], [1.45, 1.31, 34.75], [3.0, 5.51, 34.75], [1.45, 4.11, 34.75], [-1.66, 6.81, 32.69], [3.0, 5.41, 32.69], [4.55, 4.01, 32.69], [3.0, 2.61, 32.69]], "relaxed_positions_A": [[-1.68, 6.76, 7.19], [-0.53, 4.66, 8.29], [4.44, 2.16, 7.99], [5.79, 0.13, 9.28], [1.5, 8.89, 8.84], [3.19, 6.91, 9.35], [1.76, 4.77, 9.9], [3.21, 2.63, 10.22], [1.69, 0.63, 10.97], [0.01, 9.36, 11.18], [-1.79, 7.27, 11.63], [0.02, 5.16, 12.08], [4.66, 2.84, 12.36], [0.0, 0.85, 12.92], [1.76, 9.88, 13.35], [3.1, 7.73, 13.78], [1.55, 5.76, 14.33], [3.1, 3.43, 14.64], [1.34, 1.28, 15.07], [0.0, 10.32, 15.5], [-1.55, 7.99, 15.81], [0.0, 6.01, 16.36], [4.87, 3.86, 16.79], [0.0, 1.71, 17.22], [1.55, 10.93, 17.77], [3.1, 8.6, 18.08], [1.34, 6.45, 18.51], [3.1, 4.29, 18.94], [1.55, 1.97, 19.26], [0.0, 11.18, 19.8], [-1.34, 9.03, 20.23], [0.0, 6.88, 20.66], [4.66, 4.9, 21.21], [0.0, 2.57, 21.53], [4.44, 0.42, 21.96], [3.1, 9.46, 22.39], [1.55, 7.13, 22.7], [3.1, 5.16, 23.25], [1.76, 3.01, 23.68], [3.1, 0.86, 24.11], [-1.55, 10.07, 24.66], [0.0, 7.74, 24.97], [4.44, 5.59, 25.4], [0.02, 3.47, 25.9], [4.64, 1.14, 26.1], [3.05, 10.33, 26.62], [1.81, 8.15, 27.04], [3.24, 6.09, 27.61], [1.56, 4.23, 28.22], [2.86, 1.73, 28.28], [-1.59, 10.51, 28.67], [0.69, 8.82, 29.61], [-1.38, 6.64, 29.54], [0.08, 4.65, 30.31], [5.04, 2.01, 29.91], [-3.36, 10.69, 30.42], [-1.64, 10.09, 52.95], [-0.09, 8.69, 52.95], [-1.64, 7.29, 52.95], [3.01, 0.3, 52.95], [-0.09, 8.59, 50.89], [-1.64, 7.19, 50.89], [3.01, 0.2, 50.89], [-1.64, 9.99, 50.89], [-1.64, 7.09, 48.83], [3.01, 0.1, 48.83], [-1.64, 9.89, 48.83], [-0.09, 8.49, 48.83], [3.01, -0.01, 46.77], [-1.64, 9.79, 46.77], [-0.09, 8.39, 46.77], [-1.64, 6.99, 46.77], [-1.64, 9.68, 44.7], [-0.09, 8.29, 44.7], [-1.64, 6.89, 44.7], [3.01, -0.11, 44.7], [-0.09, 8.18, 42.64], [-1.64, 6.79, 42.64], [3.01, -0.21, 42.64], [-1.64, 9.58, 42.64], [-1.64, 6.68, 40.58], [3.01, -0.31, 40.58], [-1.64, 9.48, 40.58], [-0.09, 8.08, 40.58], [3.01, -0.41, 38.52], [-1.64, 9.38, 38.52], [-0.09, 7.98, 38.52], [-1.64, 6.58, 38.52], [-1.64, 9.27, 36.47], [-0.09, 7.87, 36.48], [-1.64, 6.49, 36.44], [3.01, -0.52, 36.49], [-0.09, 7.76, 34.38], [-1.64, 6.36, 34.39], [-0.08, 10.56, 34.4], [-1.65, 9.17, 34.37], [4.54, 0.72, 32.37], [-0.1, 10.47, 32.39], [1.43, 9.07, 32.31], [-0.09, 7.65, 32.41], [4.57, 4.5, 52.95], [-0.09, 3.1, 52.95], [4.57, 1.7, 52.95], [-0.09, 5.89, 52.95], [-0.09, 2.99, 50.89], [4.57, 1.6, 50.89], [-0.09, 5.79, 50.89], [4.57, 4.39, 50.89], [4.57, 1.49, 48.83], [-0.09, 5.69, 48.83], [4.57, 4.29, 48.83], [-0.09, 2.89, 48.83], [-0.09, 5.59, 46.77], [4.57, 4.19, 46.77], [-0.09, 2.79, 46.77], [4.57, 1.39, 46.77], [4.57, 4.09, 44.7], [-0.09, 2.69, 44.7], [4.57, 1.29, 44.7], [-0.09, 5.49, 44.7], [-0.09, 2.59, 42.64], [4.57, 1.19, 42.64], [-0.09, 5.39, 42.64], [4.57, 3.99, 42.64], [4.57, 1.09, 40.58], [-0.09, 5.29, 40.58], [4.57, 3.89, 40.58], [-0.09, 2.49, 40.58], [-0.09, 5.18, 38.52], [4.57, 3.79, 38.52], [-0.09, 2.39, 38.52], [4.57, 0.99, 38.52], [4.57, 3.69, 36.46], [-0.09, 2.28, 36.51], [4.56, 0.89, 36.47], [-0.09, 5.08, 36.45], [-0.09, 2.16, 34.44], [4.56, 0.76, 34.42], [-0.1, 4.96, 34.38], [4.57, 3.57, 34.4], [1.5, 6.27, 32.39], [-0.05, 4.84, 32.26], [1.5, 3.46, 32.41], [-0.05, 2.06, 32.51], [1.46, 10.09, 52.95], [3.01, 8.69, 52.95], [1.46, 7.29, 52.95], [-0.09, 0.3, 52.95], [3.01, 8.59, 50.89], [1.46, 7.19, 50.89], [-0.09, 0.2, 50.89], [1.46, 9.99, 50.89], [1.46, 7.09, 48.83], [-0.09, 0.1, 48.83], [1.46, 9.89, 48.83], [3.01, 8.49, 48.83], [-0.09, -0.01, 46.77], [1.46, 9.79, 46.77], [3.01, 8.39, 46.77], [1.46, 6.99, 46.77], [1.46, 9.68, 44.7], [3.01, 8.29, 44.7], [1.46, 6.89, 44.7], [-0.09, -0.11, 44.7], [3.01, 8.18, 42.64], [1.46, 6.79, 42.64], [6.12, -0.21, 42.64], [1.46, 9.58, 42.64], [1.46, 6.68, 40.58], [6.12, -0.31, 40.58], [1.46, 9.48, 40.58], [3.01, 8.08, 40.58], [6.12, -0.41, 38.52], [1.46, 9.38, 38.52], [3.01, 7.98, 38.52], [1.46, 6.58, 38.52], [1.46, 9.27, 36.46], [3.01, 7.87, 36.48], [1.46, 6.48, 36.46], [6.12, -0.52, 36.47], [3.01, 7.76, 34.38], [1.46, 6.37, 34.36], [3.0, 10.56, 34.4], [1.47, 9.16, 34.4], [1.48, 0.67, 32.42], [3.02, 10.47, 32.35], [-1.65, 9.06, 32.38], [3.0, 7.66, 32.4], [1.46, 4.5, 52.95], [3.01, 3.1, 52.95], [1.46, 1.7, 52.95], [3.01, 5.89, 52.95], [3.01, 2.99, 50.89], [1.46, 1.6, 50.89], [3.01, 5.79, 50.89], [1.46, 4.39, 50.89], [1.46, 1.49, 48.83], [3.01, 5.69, 48.83], [1.46, 4.29, 48.83], [3.01, 2.89, 48.83], [3.01, 5.59, 46.77], [1.46, 4.19, 46.77], [3.01, 2.79, 46.77], [1.46, 1.39, 46.77], [1.46, 4.09, 44.7], [3.01, 2.69, 44.7], [1.46, 1.29, 44.7], [3.01, 5.49, 44.7], [3.01, 2.59, 42.64], [1.46, 1.19, 42.64], [3.01, 5.39, 42.64], [1.46, 3.99, 42.64], [1.46, 1.09, 40.58], [3.01, 5.29, 40.58], [1.46, 3.89, 40.58], [3.01, 2.49, 40.58], [3.01, 5.18, 38.52], [1.46, 3.79, 38.52], [3.01, 2.39, 38.52], [1.46, 0.99, 38.52], [1.47, 3.68, 36.47], [3.01, 2.28, 36.49], [1.46, 0.88, 36.48], [3.01, 5.08, 36.48], [3.02, 2.17, 34.42], [1.47, 0.77, 34.4], [3.04, 4.97, 34.38], [1.46, 3.58, 34.39], [-1.67, 6.3, 32.25], [3.02, 4.86, 32.36], [4.56, 3.39, 32.33], [2.98, 2.07, 32.43]], "largest_force_eV_per_A": 0.103}, "notes_on_the_results": {"warnings": ["The slab of CrN carries a field, by which its levels are put 0.14 eV higher at the interface than in its middle. The values are less sure for that.", "The joined cell has next to no gap in r²SCAN, so the offsets depend on how the states there are filled.", "Alone, the slab of CuInTe₂ has rearranged, moving an atom of Cu by 1.5 Å. Its bare levels are that slab's, and the work is measured against it.", "Relaxation hadn't settled in the joined cell (0.10 eV/Å)."]}, "run_times": ["structure search with the learned potential PET-MAD and D3 (232 atoms): 301 s on 16 vCPUs (AMD EPYC).", "r²SCAN+rVV10 potentials and edges of a bulk crystal in our DFT code, 2 runs (4 to 8 atoms): 5 to 7 s each on 16 vCPUs (AMD EPYC).", "HSE06 band edges of a bulk crystal in our DFT code, 2 runs (4 to 8 atoms): 14 to 26 s each on 16 vCPUs (AMD EPYC, Intel Xeon).", "r²SCAN+rVV10 relaxation of a slab in our DFT code, 4 runs (232 atoms): 3,771 to 3,981 s each on 60 vCPUs (AMD EPYC, Intel Xeon).", "r²SCAN+rVV10 single point of a slab in our DFT code, 2 runs (232 atoms): 434 to 980 s each on 60 vCPUs (AMD EPYC, Intel Xeon).", "r²SCAN+rVV10 relaxation of a slab in our DFT code, 3 runs (56 to 176 atoms): 92 to 514 s each on 16 vCPUs (AMD EPYC, Intel Xeon).", "r²SCAN+rVV10 single point of a slab in our DFT code, 3 runs (56 to 176 atoms): 50 to 115 s each on 16 vCPUs (AMD EPYC, Intel Xeon)."]}